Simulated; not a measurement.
{"material": "Fm-3m Ag(110) on P-4m2 AlInP₂(100) [zincblende (110)]", "family": "metals on semiconductors and insulators", "design": {"substrate": "AlInP2", "film": "Ag", "fit": 1}, "method": "One abrupt interface between two stoichiometric slabs in vacuum, at 0 K, with the film strained to the substrate. Indices are on the axes of each space group's standard setting. Each crystal was relaxed beforehand in r²SCAN+rVV10 in VASP. The learned potential PET-MAD ranked its faces and endings, and with D3 chose the arrangement, and but for magnetic metals and some other magnets set the film's thinning and inner displacements and each slab's far face, which DFT holds as they are. r²SCAN+rVV10 in our DFT code (PAW, 480 eV, dipole correction) relaxed up to 6 Å on each side of the interface, and the same atoms of each slab alone, for up to three pairs of endings. The values are those of the pair with the highest work of separation less the cost of its two cuts, which is the potential's less what the bare slabs gain in DFT. Band edges are those of the unstrained bulk crystals in HSE06, plus any spin–orbit shift from r²SCAN in VASP, lined up by the atoms' potentials in each slab's middle, and followed to the interface along any field there.", "check_against_measurements": {"summary": "The barriers were compared with published measurements on 249 pairs, whatever face was measured and with a pair's two barriers related by its measured gap, and were 0.45 eV off for electrons and 0.53 for holes (root mean square), with the largest misses on wide gaps. Their differences between two substrates under one metal beat predicting none, though for electrons only narrowly without the gaps of over 5 eV, but those between two metals on one substrate didn't: they were 0.44 eV off against 0.38, though 70% of those measured at 0.2 eV or more had the right sign. The works were compared with those of 62 pairs, mostly from liquid drops on ceramics or glass and then raised by 28% (the median by which the solid metals' calculated surface energies exceed their liquids' measured surface tensions), and were 0.76 J/m² too high on average, most of all on nitrides, SiC and diamond, and their differences were worse than predicting none (1.04 against 0.54 J/m²). The dipole is unchecked. Where two metals' barriers were calculated to differ by 0.65 eV or more, the measured difference was typically a third of that, so a ranking of metals is the calculation's, and may not hold in real contacts. The 25 electron barriers that were calculated at 0.6 eV or less, with 1.5 eV or more for holes, were 0.5 eV too low on average. About a fifth of the library was added after this comparison: most of its magnets, ordered alloys and semimetals, every crystal of over 24 atoms, and those with Pr, Nd or a noble gas. Eleven electron barriers with those metals, seven of them Cr's, were then 0.77 eV off, or 0.43 without Cr on BN, which was 2.2 eV too low. Three more were stopped unfinished.", "properties": {"electron barrier": {"bar": "missed, with an error in a change of substrate of 0.63 eV, against a bar of 0.40 and 1.31 for predicting no change", "least_change_taken_as_resolved": "0.65 eV"}, "hole barrier": {"bar": "missed, with an error in a change of substrate of 0.80 eV, against a bar of 0.40 and 1.71 for predicting no change", "least_change_taken_as_resolved": "0.8 eV"}}, "failed": {"a barrier's change between two metals on one substrate": "an error of 0.44 eV, against a bar of 0.40 and 0.38 for predicting no change", "work of separation": "an error in a change of 1.04 J/m², against a bar of 0.45 and 0.54 for predicting no change"}}, "known_limit": "Against measurements of liquid metals on crystals with a gap, this method's works of separation did worse than predicting no change. They are those of ideal, clean faces, and can be many times the measured ones, above all on diamond, SiC and nitrides.", "warnings": ["Under this face, AlInP₂'s ordered cell has planes with unlike shares of In and Al, where a random alloy's are alike. So its bare levels and the values belong to this ordering and ending, and needn't be the alloy's.", "AlInP₂ is a small ordered cell, which stands for a crystal whose mixed atoms are usually disordered. Its gap and band edges may differ from a random one's by a few tenths of an eV.", "Nothing tests how far the two crystals would react in time, or whether this interface could be grown. Other faces, endings or oxygen contents can give very different values."], "substrate": {"formula": "AlInP2", "space_group": "P-4m2", "lattice_lengths_A": [4.0, 4.0, 5.688], "face": "(100)", "cells_in_the_ending": 1, "outer_planes_before_relaxing": "InP, AlP at 2.0 Å", "on_the_relaxed_bare_face": "each element's outermost atom lies at a depth of 0.0 Å for P, 0.6 Å for In and 2.1 Å for Al", "hse06_gap_eV": 2.19, "r2scan_rvv10_gap_without_spin_orbit_coupling_eV": 1.84, "spin_orbit_coupling_included": true, "bare_ionisation_energy_eV": 5.78, "bare_electron_affinity_eV": 3.59}, "film": {"formula": "Ag", "space_group": "Fm-3m", "lattice_lengths_A": [4.083, 4.083, 4.083], "face": "(110)", "cells_in_the_ending": 1, "outer_planes_before_relaxing": "Ag, Ag at 1.4 Å, Ag at 2.9 Å", "note": "The lattice lengths are the unstrained crystal's, and the bare levels the strained film's.", "bare_work_function_eV": 4.24}, "fit": "2 cells of Ag(110) on 1 of AlInP₂(100), with [001] along [010], in 22.7 Å² and 36 atoms; the film is strained by −1.5% and −2.0% in the plane and +2.1% along its normal", "values": {"electron_barrier_eV": 1.26, "hole_barrier_eV": 0.93, "work_of_separation_J_per_m2": 1.41, "shortest_distance_across_A": 2.49, "interface_dipole_eV": -0.61}, "standard_errors": {}, "definitions": {"electron_barrier_eV": "The substrate's conduction edge less the Fermi level.", "hole_barrier_eV": "The Fermi level less the substrate's valence edge.", "work_of_separation_J_per_m2": "The energy to part the interface into two relaxed slabs, with the film still strained.", "shortest_distance_across_A": "The shortest distance between an atom of the substrate and one of the film.", "interface_dipole_eV": "How far joining raises the film's levels against the substrate's, from where a common vacuum level puts them."}, "search": ["the learned potential PET-MAD, with D3's dispersion, relaxed 32 placings of 2 pairs of endings, and has a work of separation of 1.47 J/m² for this one", "AlInP₂ ends, before relaxing and in one cell of its face, in InP, AlP at 2.0 Å", "AlInP₂'s indices are on its ordered cell's axes, and its (100) is the (110) face of its parent zincblende"], "other_endings": ["in the same DFT with AlInP₂ ending in AlP, InP at 2.0 Å, which ranks 0.10 J/m² behind: electron barrier 1.01 eV, hole barrier 1.18 eV, dipole −0.54 eV and work of separation 1.31 J/m², with a bare ionisation energy of 5.96 eV for AlInP₂ and Ag–P nearest across (its joined cell's furthest atom, of Ag, moved 0.12 Å)"], "bonding": "shortest distance across 2.49 Å (Ag–P, the film's atom first); contacts within 1.17 times their covalent radii and 0.7 Å of both atoms' shortest: Ag–P 8.8 per nm² at 2.49–2.57 Å, Ag–In 8.8 per nm² at 2.86–2.87 Å", "structure": {"cell_A": [[4.0, 0.0, 0.0], [0.0, 5.688, 0.0], [0.0, 0.0, 44.8]], "symbols": "Al P In P Al P In P Al P In P Al P In P Al P In P Ag Ag Ag Ag Ag Ag Ag Ag Ag Ag Ag Ag Ag Ag Ag Ag", "substrate_atoms": 20, "positions_from_the_learned_potential_A": [[2.0, 2.47, 7.87], [4.0, 1.45, 7.2], [0.0, 0.02, 9.32], [2.0, 4.16, 9.49], [2.0, 2.83, 11.47], [0.0, 1.53, 11.41], [0.0, 0.0, 13.44], [2.0, 4.14, 13.44], [2.0, 2.84, 15.44], [0.0, 1.55, 15.44], [0.0, 0.0, 17.44], [2.0, 4.14, 17.44], [2.0, 2.84, 19.44], [0.0, 1.55, 19.44], [0.0, 0.02, 21.47], [2.0, 4.16, 21.41], [2.0, 2.85, 23.38], [4.0, 1.57, 23.48], [3.99, 0.05, 25.52], [1.99, 4.13, 25.33], [3.99, 1.09, 37.6], [1.99, 5.36, 36.23], [3.99, 1.1, 34.71], [1.99, 5.36, 33.25], [3.99, 1.11, 31.78], [1.99, 5.37, 30.35], [3.99, 1.14, 28.79], [1.99, 5.41, 27.54], [3.99, 3.94, 37.6], [1.99, 2.52, 36.23], [3.99, 3.94, 34.71], [1.99, 2.52, 33.25], [3.99, 3.93, 31.79], [1.99, 2.51, 30.27], [3.99, 3.94, 28.88], [1.99, 2.51, 27.22]], "relaxed_positions_A": [[2.0, 2.47, 7.87], [4.0, 1.45, 7.2], [0.0, 0.02, 9.32], [2.0, 4.16, 9.49], [2.0, 2.83, 11.47], [0.0, 1.53, 11.41], [0.0, 0.0, 13.44], [2.0, 4.14, 13.44], [2.0, 2.84, 15.44], [0.0, 1.55, 15.44], [0.0, 0.0, 17.44], [2.0, 4.14, 17.44], [2.0, 2.84, 19.44], [0.0, 1.55, 19.44], [-0.0, 0.01, 21.47], [2.0, 4.15, 21.41], [2.0, 2.84, 23.38], [4.0, 1.56, 23.48], [3.99, 0.04, 25.52], [1.99, 4.11, 25.35], [3.99, 1.11, 37.62], [1.99, 5.37, 36.25], [3.99, 1.11, 34.73], [1.99, 5.37, 33.27], [3.99, 1.12, 31.79], [1.99, 5.39, 30.38], [3.99, 1.15, 28.8], [1.99, 5.44, 27.55], [3.99, 3.95, 37.62], [1.99, 2.53, 36.25], [3.99, 3.95, 34.73], [1.99, 2.53, 33.27], [3.99, 3.94, 31.8], [1.99, 2.53, 30.29], [3.99, 3.96, 28.86], [1.99, 2.53, 27.27]], "largest_force_eV_per_A": 0.02}, "run_times": ["structure search with the learned potential PET-MAD and D3 (36 atoms): 153 s on 16 vCPUs (AMD EPYC).", "r²SCAN+rVV10 potentials and edges of a bulk crystal in our DFT code (4 atoms): 5 s on 16 vCPUs (AMD EPYC).", "HSE06 band edges of a bulk crystal in our DFT code (4 atoms): 7 s on 16 vCPUs (AMD EPYC).", "r²SCAN+rVV10 relaxation of a slab in our DFT code, 5 runs (16 to 36 atoms): 14 to 59 s each on 16 vCPUs (AMD EPYC, Intel Xeon).", "r²SCAN+rVV10 single point of a slab in our DFT code, 5 runs (16 to 36 atoms): 10 to 66 s each on 16 vCPUs (AMD EPYC)."]}